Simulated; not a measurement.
{"reaction": "SiH2I2 + Al(CH3)2Cl → SiHClI2 + AlH(CH3)2", "what": "Exchange of ligands in the gas: H on Si changes places with Cl on the Al of Al(CH3)2Cl.", "about": "One reaction of two uncharged molecules in the gas. The first is a precursor for atomic layer or chemical vapour deposition, a fragment of one or the product of its earlier exchanges, and the other a co-reactant, etchant, by-product or radical that it may meet. Such reactions run where doses overlap, and are only analogues of those on a surface. The reaction was listed by rule, so the same pair may react faster in another way, and its molecules may never have been made. Each is taken as a monomer, though some, such as BH3 and many of Al's, dimerise. Formulas show which atoms are joined, and no multiple bonds.", "method": {"program": "PySCF 2.15.1, in Gaussian basis sets with density fitting. Elements beyond Kr have scalar-relativistic core potentials, and lighter ones no relativity.", "search": "The learned potential OrbMol-v2 searched each molecule's shapes, conformers and spins. It sought the path from random guesses with the bonds half made, and by drawing the free molecules together, and followed each saddle down on both sides. Isomers of one complex are taken to interconvert freely.", "structures": "The lowest few forms of each molecule and the lowest path's saddles were relaxed in ωB97X-D3(BJ), in def2-TZVP with def2-SVP on C and H. So were that path's intermediates, and the reactants' complex and the deepest one where the potential binds them by over 34 kJ/mol, in one whole spin. That functional also gave the harmonic vibrations (by finite differences), the dipoles, the Mayer bond orders and the Hirshfeld charges, whose free atoms are spherical, spin-restricted Hartree–Fock ones.", "energies": "Single points on those structures in def2-TZVPD, with no counterpoise correction. ωB97M-V is the main method, and each molecule has the spin that is lowest in it. Open shells are unrestricted, and so is a singlet saddle, pair's complex or molecule with a partly filled d shell, where ωB97X-D3(BJ) finds that lower. Those states were tested for stability only in that functional, from which the others start. The d⁰ molecules of Cr, Ru and Os were tested too, unless a doubt says otherwise, but are taken as open shells only where all four functionals prefer that by 8 kJ/mol or more, since exact exchange favours it. Other singlet molecules are restricted and untested. r²SCAN has no exact exchange, and usually puts barriers too low. Spin–orbit coupling is left out, but for the levels of free O, OH and halogen atoms, which are from separate first-order PBE0 runs in our DFT code.", "CCSD(T)": "On restricted Hartree–Fock orbitals with a frozen core, in def2-TZVPP, plus MP2's change on going to def2-QZVPP. It isn't extrapolated to a complete basis. Transition metals' outer s and p shells, and the d shells of Ga to Br and In to I, are correlated in these valence bases with no counterpoise correction, which overbinds their saddles and complexes (by up to 26 kJ/mol, or 39%, in a few tests in MP2).", "thermal_terms": "Ideal gases at 1 bar, of rigid rotors with unscaled harmonic vibrations, each in one conformer. The entropy of modes under about 100 cm⁻¹ is damped by Grimme's formula. All the methods share these terms.", "rates": "Transition-state theory from the free reactants over each saddle, with Eckart's tunnelling. That is in series with their meeting, as hard spheres 5 Å across, and with the products' parting, by detailed balance with such a meeting (or for a single product, with its falling apart at kT/h). They're forward rates, in the limit of high pressure, with any complex in a steady state. An error of 10 kJ/mol changes one eightfold at 300 °C. The shared entropies' error can be tenfold too, and isn't in the spread."}, "known_errors": ["Against measurements on small molecules, ωB97M-V missed three of our five marks. Its reaction enthalpies are off by 7 kJ/mol on average (8%) in 27 cases with no transition metal, which passed, and by 20 (24%) in 14 with one, which missed. Its 16 rates of abstraction are off threefold on average, which passed. Its 12 other rates are off twentyfold, and their changes between like cases by 106%, which missed. The worst are its only two of transition metals: Ti(NMe2)4 with NH3 is ten million times too slow, for no known reason, and Fe(CO)4 with H2, which changes spin, 20,000 times too fast. Its 20 activation energies are off by 7 kJ/mol (42%), which missed. In that order CCSD(T), which lacks that Ti case, is off by 6%, 16%, elevenfold, eightfold and 21%. Four more cases have no calculated rate. Nearly all the rates are of silanes and germanes, and none is of Mo, W, Ru, Rh or Ir, nor of an exchange between centres, a silylation, an addition to an oxo or a transfer of O.", "In 47 random cases with a rate, most of them small, a separate search from other random starts gave one over ten times higher in 1 (2%), by 300,000 times, and over ten times lower in 2.", "DFT refines only the potential's lowest saddle for a stage, unless that fails. "], "molecules": {"SiH2I2": {"spin": "singlet", "reacting_bonds": ["Si–H 1.48 Å, order 0.94"], "charges_e": ["Si +0.24"], "dipole_D": 0.84, "symmetry_number": 2}, "Al(CH3)2Cl": {"spin": "singlet", "reacting_bonds": ["Al–Cl 2.11 Å, order 1.14"], "charges_e": ["Al +0.58"], "dipole_D": 2.18, "symmetry_number": 2}, "SiHClI2": {"spin": "singlet", "reacting_bonds": ["Si–Cl 2.03 Å, order 1.21"], "charges_e": ["Si +0.25"], "dipole_D": 0.63, "symmetry_number": 1}, "AlH(CH3)2": {"spin": "singlet", "reacting_bonds": ["Al–H 1.59 Å, order 0.94"], "charges_e": ["Al +0.55"], "dipole_D": 0.75, "symmetry_number": 2}}, "reaction_enthalpy_at_298_K_kJ_mol": {"ωB97M-V": 83.8, "PW6B95-D3(BJ)": 83.8, "PBE0-D3(BJ)": 83.9, "r²SCAN-D4": 86.6, "CCSD(T)": 86.3, "range": "2.8 kJ/mol, 3% of their mean size", "signs": "agree"}, "of_which_zero_point_kJ_mol": -4.9, "reaction_entropy_at_298_K_J_mol_K": 4.2, "ωB97M-V_reaction_free_energy_at_1_bar_kJ_mol": {"100 °C": 82.2, "200 °C": 81.8, "300 °C": 81.4, "400 °C": 80.9}, "paths": [{"whole_spin": "singlet", "tries": 128, "path": "The lowest found. A lower one may exist.", "stages": [{"saddle_between": "the reactants' complex and the products' complex, by descents in DFT", "imaginary_mode_cm-1": "62i", "enthalpy_over_the_free_reactants_at_298_K_kJ_mol": {"ωB97M-V": 76.9, "PW6B95-D3(BJ)": 63.9, "PBE0-D3(BJ)": 61.3, "r²SCAN-D4": 66.5, "CCSD(T)": 78.0, "range": "16.7 kJ/mol, 24% of their mean size", "signs": "agree"}, "of_which_zero_point_kJ_mol": 5.5, "entropy_at_298_K_J_mol_K": -182.2, "parting": ["Si–H 1.60 Å, order 0.56", "Al–Cl 2.27 Å, order 0.65"], "forming": ["Si–Cl 2.34 Å, order 0.64", "Al–H 1.72 Å, order 0.36"], "other_bonds_between_the_two": ["Si–Al 2.90 Å, order 0.17"], "charge_on_the_first_reactants_atoms_e": -0.11, "structure_Å": "I 0.00 0.00 0.00; Si 2.38 0.65 -0.01; H 3.06 -0.56 -0.51; H 3.71 1.53 -0.06; I 2.59 1.03 2.40; Al 3.98 2.68 -1.32; C 5.38 1.97 -2.46; H 5.26 0.89 -2.63; H 5.37 2.47 -3.44; H 6.38 2.14 -2.02; C 3.76 4.42 -0.50; H 3.54 5.19 -1.25; H 2.94 4.42 0.23; H 4.68 4.73 0.03; Cl 1.96 1.87 -1.96"}], "lowest_complexes_found": [{"what": "the reactants' complex", "enthalpy_over_the_free_reactants_at_298_K_kJ_mol": {"ωB97M-V": -31.8, "PW6B95-D3(BJ)": -35.5, "PBE0-D3(BJ)": -35.5, "r²SCAN-D4": -29.2, "range": "6.3 kJ/mol, 19% of their mean size", "signs": "agree"}, "entropy_at_298_K_J_mol_K": -164.5, "parting": ["Si–H 1.47 Å, order 0.94", "Al–Cl 2.15 Å, order 1.00"], "forming": ["Si–Cl 3.29 Å, order 0.08", "Al–H 3.53 Å, order 0.00"], "other_bonds_between_the_two": ["I–Al 2.85 Å, order 0.34"], "charge_on_the_first_reactants_atoms_e": 0.21}]}], "rates": {"°C": [100, 200, 300, 400], "log10_rate_constant_cm3_per_molecule_and_s": {"ωB97M-V": [-26.7, -24.3, -22.7, -21.6], "PW6B95-D3(BJ)": [-24.9, -22.9, -21.5, -20.5], "PBE0-D3(BJ)": [-24.6, -22.6, -21.3, -20.3], "r²SCAN-D4": [-25.3, -23.2, -21.8, -20.7], "CCSD(T)": [-26.9, -24.4, -22.8, -21.6], "range": [2.3, 1.8, 1.5, 1.3]}, "ωB97M-V_log10_chance_per_collision": [-17.2, -14.8, -13.2, -12.1], "ωB97M-V_limited_at_300_°C_by": "a saddle", "ωB97M-V_tunnelling_factor_at_the_highest_saddle": [1.0, 1.0, 1.0, 1.0]}, "run_times": ["search over shapes, conformers and spins, with the learned potential OrbMol-v2, 4 runs (5 to 10 atoms): 13 to 28 s each on 4 vCPUs (AMD EPYC).", "ωB97X-D3(BJ) relaxations and vibrations, and single points in four functionals, in PySCF, 3 runs (5 to 10 atoms): 106 to 141 s each on 4 vCPUs (AMD EPYC).", "ωB97X-D3(BJ) relaxations and vibrations, and single points in four functionals, in PySCF (5 atoms): 156 s on 8 vCPUs (Intel Xeon).", "search for a reaction's path, with the learned potential OrbMol-v2, 2 runs (15 atoms): 317 to 358 s each on 16 vCPUs (AMD EPYC).", "ωB97X-D3(BJ) saddle search and vibrations, and single points in four functionals, in PySCF (15 atoms): 3,015 s on 8 vCPUs (Intel Xeon).", "ωB97X-D3(BJ) relaxation of a complex, its vibrations, and single points in four functionals, in PySCF (15 atoms): 1,002 s on 8 vCPUs (AMD EPYC).", "CCSD(T) in a triple-zeta basis, and MP2 in that and a quadruple-zeta one, in PySCF (15 atoms): 4,157 s on 32 vCPUs (AMD EPYC).", "CCSD(T) in a triple-zeta basis, and MP2 in that and a quadruple-zeta one, in PySCF, 3 runs (5 to 10 atoms): 122 to 281 s each on 8 vCPUs (AMD EPYC).", "CCSD(T) in a triple-zeta basis, and MP2 in that and a quadruple-zeta one, in PySCF (10 atoms): 158 s on 4 vCPUs (AMD EPYC)."]}